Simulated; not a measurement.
{"material": "I4/mmm MoSi₂(110) on P-1 Fe₃Al₂Si₃(001)", "family": "metals on semiconductors and insulators", "design": {"substrate": "Fe3Al2Si3", "film": "MoSi2", "fit": 1}, "method": "One abrupt interface between two stoichiometric slabs in vacuum, at 0 K, with the film strained to the substrate. Indices are on the axes of each space group's standard setting. Each crystal was relaxed beforehand in r²SCAN+rVV10 in VASP. The learned potential PET-MAD ranked its faces and endings, and with D3 chose the arrangement, and but for magnetic metals and some other magnets set the film's thinning and inner displacements and each slab's far face, which DFT holds as they are. r²SCAN+rVV10 in our DFT code (PAW, 480 eV, dipole correction) relaxed up to 6 Å on each side of the interface, and the same atoms of each slab alone, for up to three pairs of endings. The values are those of the pair with the highest work of separation less the cost of its two cuts, which is the potential's less what the bare slabs gain in DFT. Band edges are those of the unstrained bulk crystals in HSE06, plus any spin–orbit shift from r²SCAN in VASP, lined up by the atoms' potentials in each slab's middle, and followed to the interface along any field there.", "check_against_measurements": {"summary": "The barriers were compared with published measurements on 249 pairs, whatever face was measured and with a pair's two barriers related by its measured gap, and were 0.45 eV off for electrons and 0.53 for holes (root mean square), with the largest misses on wide gaps. Their differences between two substrates under one metal beat predicting none, though for electrons only narrowly without the gaps of over 5 eV, but those between two metals on one substrate didn't: they were 0.44 eV off against 0.38, though 70% of those measured at 0.2 eV or more had the right sign. The works were compared with those of 62 pairs, mostly from liquid drops on ceramics or glass and then raised by 28% (the median by which the solid metals' calculated surface energies exceed their liquids' measured surface tensions), and were 0.76 J/m² too high on average, most of all on nitrides, SiC and diamond, and their differences were worse than predicting none (1.04 against 0.54 J/m²). The dipole is unchecked. Where two metals' barriers were calculated to differ by 0.65 eV or more, the measured difference was typically a third of that, so a ranking of metals is the calculation's, and may not hold in real contacts. The 25 electron barriers that were calculated at 0.6 eV or less, with 1.5 eV or more for holes, were 0.5 eV too low on average. About a fifth of the library was added after this comparison: most of its magnets, ordered alloys and semimetals, every crystal of over 24 atoms, and those with Pr, Nd or a noble gas. Eleven electron barriers with those metals, seven of them Cr's, were then 0.77 eV off, or 0.43 without Cr on BN, which was 2.2 eV too low. Three more were stopped unfinished.", "properties": {"electron barrier": {"bar": "missed, with an error in a change of substrate of 0.63 eV, against a bar of 0.40 and 1.31 for predicting no change", "least_change_taken_as_resolved": "0.65 eV"}, "hole barrier": {"bar": "missed, with an error in a change of substrate of 0.80 eV, against a bar of 0.40 and 1.71 for predicting no change", "least_change_taken_as_resolved": "0.8 eV"}}, "failed": {"a barrier's change between two metals on one substrate": "an error of 0.44 eV, against a bar of 0.40 and 0.38 for predicting no change", "work of separation": "an error in a change of 1.04 J/m², against a bar of 0.45 and 0.54 for predicting no change"}}, "known_limit": "Against measurements of liquid metals on crystals with a gap, this method's works of separation did worse than predicting no change. They are those of ideal, clean faces, and can be many times the measured ones, above all on diamond, SiC and nitrides.", "warnings": ["Nothing tests how far the two crystals would react in time, or whether this interface could be grown. Other faces, endings or oxygen contents can give very different values."], "caution": "Some of these results are doubtful; see the notes after them.", "substrate": {"formula": "Fe3Al2Si3", "space_group": "P-1", "lattice_lengths_A": [4.556, 6.258, 7.379], "face": "(001)", "cells_in_the_ending": 1, "outer_planes_before_relaxing": "Al, Fe at 0.7 Å, Si at 1.1 Å, FeAl at 2.1 Å", "on_the_relaxed_bare_face": "each element's outermost atom lies at a depth of 0.0 Å for Al, 0.5 Å for Fe and 0.9 Å for Si", "hse06_gap_eV": 1.0, "r2scan_rvv10_gap_without_spin_orbit_coupling_eV": 0.41, "spin_orbit_coupling_included": false, "bare_ionisation_energy_eV": 4.72, "bare_electron_affinity_eV": 3.71}, "film": {"formula": "MoSi2", "space_group": "I4/mmm", "lattice_lengths_A": [3.198, 3.198, 7.817], "face": "(110)", "cells_in_the_ending": 1, "outer_planes_before_relaxing": "MoSi₂, MoSi₂ at 2.3 Å", "on_the_relaxed_bare_face": "each element's outermost atom lies at a depth of 0.0 Å for Si and 0.1 Å for Mo", "note": "The lattice lengths are the unstrained crystal's, and the bare levels the strained film's.", "bare_work_function_eV": 4.22}, "fit": "3 cells of MoSi₂(110) on 2 of Fe₃Al₂Si₃(001), with [1-11] along [100], in 56.0 Å² and 182 atoms; the film is strained by +4.7% and +0.9% in the plane and −0.7% along its normal", "values": {"electron_barrier_eV": 0.77, "hole_barrier_eV": 0.24, "work_of_separation_J_per_m2": 3.91, "shortest_distance_across_A": 2.24, "interface_dipole_eV": -0.25}, "standard_errors": {}, "definitions": {"electron_barrier_eV": "The substrate's conduction edge less the Fermi level.", "hole_barrier_eV": "The Fermi level less the substrate's valence edge.", "work_of_separation_J_per_m2": "The energy to part the interface into two relaxed slabs, with the film still strained.", "shortest_distance_across_A": "The shortest distance between an atom of the substrate and one of the film.", "interface_dipole_eV": "How far joining raises the film's levels against the substrate's, from where a common vacuum level puts them."}, "search": ["the learned potential PET-MAD, with D3's dispersion, relaxed 32 placings, and has a work of separation of 4.14 J/m² for this one", "Fe₃Al₂Si₃ ends, before relaxing and in one cell of its face, in Al, Fe at 0.7 Å, Si at 1.1 Å, FeAl at 2.1 Å", "MoSi₂ ends, before relaxing and in one cell of its face, in MoSi₂, MoSi₂ at 2.3 Å"], "other_endings": [], "bonding": "shortest distance across 2.24 Å (Si–Fe, the film's atom first); contacts within 1.17 times their covalent radii and 0.7 Å of both atoms' shortest: Si–Fe 7.1 per nm² at 2.24–2.32 Å, Si–Al 7.1 per nm² at 2.37–2.51 Å, Si–Si 5.4 per nm² at 2.38–2.58 Å, Mo–Fe 7.1 per nm² at 2.75–2.93 Å, Mo–Al 8.9 per nm² at 2.88–3.03 Å, Mo–Si 5.4 per nm² at 2.93–3.05 Å", "structure": {"cell_A": [[4.556, 0.0, 0.0], [2.244, 12.3, 0.0], [0.0, 0.0, 53.76]], "symbols": "Al Fe Si Fe Al Si Fe Si Si Fe Si Al Fe Si Fe Al Al Fe Si Fe Al Si Fe Si Si Fe Si Al Fe Si Fe Al Al Fe Si Fe Al Si Fe Si Si Fe Si Al Fe Si Fe Al Al Fe Si Fe Al Si Fe Si Si Fe Si Al Fe Si Fe Al Al Fe Si Fe Al Si Fe Si Si Fe Si Al Fe Si Fe Al Al Fe Si Fe Al Si Fe Si Si Fe Si Al Fe Si Fe Al Al Fe Si Fe Al Si Fe Si Si Fe Si Al Fe Si Fe Al Al Fe Si Fe Al Si Fe Si Si Fe Si Al Fe Si Fe Al Mo Si Si Mo Si Si Mo Si Si Mo Si Si Mo Si Si Mo Si Si Mo Si Si Mo Si Si Mo Si Si Mo Si Si Mo Si Si Mo Si Si Mo Si Si Mo Si Si Mo Si Si Mo Si Si Mo Si Si Mo Si Si", "substrate_atoms": 128, "positions_from_the_learned_potential_A": [[0.6, 2.81, 7.12], [2.88, 2.78, 7.61], [3.91, 4.8, 7.94], [1.71, 4.82, 8.68], [3.79, 1.0, 8.81], [1.63, 2.63, 9.48], [3.88, 3.54, 9.96], [5.03, 5.76, 10.22], [2.76, 5.31, 10.72], [0.54, 1.34, 11.08], [2.85, 2.23, 11.56], [5.06, 3.81, 12.03], [2.71, 0.07, 12.31], [0.49, 0.28, 13.12], [1.7, 2.21, 13.5], [2.57, 4.41, 13.55], [3.98, 2.45, 14.22], [4.86, 4.66, 14.27], [2.66, 0.44, 14.66], [0.44, 0.64, 15.47], [1.51, 3.07, 15.74], [3.73, 4.64, 16.25], [1.46, 5.51, 16.7], [3.78, 1.52, 17.07], [1.5, 1.13, 17.5], [2.66, 3.28, 17.87], [4.96, 4.16, 18.32], [2.62, 5.73, 18.83], [4.84, 2.01, 19.1], [2.62, 2.21, 19.92], [3.83, 4.14, 20.3], [1.3, 0.19, 20.35], [1.55, 4.38, 21.02], [3.58, 0.44, 21.07], [4.79, 2.37, 21.45], [2.57, 2.57, 22.26], [3.64, 5.0, 22.53], [2.45, 0.42, 23.05], [4.74, 1.29, 23.5], [1.35, 3.45, 23.86], [3.63, 3.06, 24.3], [4.79, 5.21, 24.67], [2.53, 6.09, 25.12], [1.34, 1.51, 25.63], [2.41, 3.94, 25.9], [4.75, 4.14, 26.71], [1.4, 6.07, 27.09], [3.42, 2.12, 27.15], [0.28, 0.16, 27.82], [1.15, 2.37, 27.87], [2.36, 4.3, 28.25], [4.72, 4.53, 29.1], [2.35, 0.79, 29.31], [4.49, 2.37, 29.74], [2.34, 3.29, 30.31], [3.49, 5.42, 30.68], [1.21, 5.01, 31.22], [3.53, 1.03, 31.4], [1.16, 1.92, 31.71], [3.74, 3.63, 32.55], [4.6, 5.92, 32.91], [2.31, 6.01, 33.51], [4.57, 1.77, 33.75], [2.3, 1.79, 33.77], [4.0, 8.96, 7.12], [1.72, 8.93, 7.61], [2.75, 10.94, 7.94], [5.11, 10.97, 8.68], [2.64, 7.15, 8.81], [5.03, 8.78, 9.48], [2.73, 9.69, 9.96], [3.88, 11.91, 10.22], [6.16, 11.46, 10.72], [3.94, 7.49, 11.08], [1.7, 8.38, 11.56], [3.9, 9.96, 12.03], [1.55, 6.22, 12.31], [3.89, 6.43, 13.12], [5.1, 8.36, 13.5], [5.97, 10.56, 13.55], [2.83, 8.6, 14.22], [3.7, 10.81, 14.27], [1.51, 6.59, 14.66], [3.84, 6.79, 15.47], [4.91, 9.22, 15.74], [2.57, 10.79, 16.25], [4.86, 11.66, 16.7], [2.62, 7.67, 17.07], [4.9, 7.28, 17.5], [6.06, 9.43, 17.87], [3.8, 10.31, 18.32], [6.02, 11.88, 18.83], [3.68, 8.16, 19.1], [6.02, 8.36, 19.92], [2.67, 10.29, 20.3], [4.7, 6.34, 20.35], [4.95, 10.53, 21.02], [2.42, 6.59, 21.07], [3.63, 8.52, 21.45], [5.97, 8.72, 22.26], [2.48, 11.15, 22.53], [1.3, 6.57, 23.05], [3.59, 7.44, 23.5], [4.75, 9.6, 23.86], [2.47, 9.21, 24.3], [3.63, 11.36, 24.67], [5.93, 12.24, 25.12], [4.74, 7.66, 25.63], [5.81, 10.09, 25.9], [3.59, 10.29, 26.71], [4.8, 12.22, 27.09], [2.27, 8.27, 27.15], [3.68, 6.31, 27.82], [4.55, 8.52, 27.87], [5.76, 10.45, 28.25], [3.54, 10.63, 29.06], [5.76, 6.91, 29.35], [3.43, 8.47, 29.85], [5.7, 9.34, 30.29], [2.35, 11.55, 30.63], [4.64, 11.15, 31.03], [2.38, 7.14, 31.49], [4.66, 8.01, 31.96], [2.21, 9.57, 32.46], [3.47, 12.09, 32.61], [5.95, 12.01, 33.41], [3.38, 8.06, 33.83], [4.4, 10.13, 33.58], [4.48, 10.12, 46.56], [2.18, 8.73, 46.64], [2.21, 11.52, 46.64], [3.33, 12.17, 44.4], [5.6, 10.8, 44.43], [3.36, 9.45, 44.44], [4.48, 10.12, 42.19], [2.19, 8.74, 42.19], [2.21, 11.51, 42.19], [3.33, 12.18, 39.96], [5.59, 10.79, 39.99], [3.36, 9.44, 39.98], [4.47, 10.09, 37.76], [2.16, 8.71, 37.73], [2.24, 11.49, 37.78], [3.39, 12.1, 35.56], [5.66, 10.76, 35.65], [3.24, 9.47, 35.61], [2.21, 6.02, 46.56], [4.47, 4.63, 46.64], [4.5, 7.42, 46.64], [5.62, 8.07, 44.4], [3.33, 6.7, 44.43], [1.09, 5.35, 44.44], [2.21, 6.02, 42.19], [4.48, 4.64, 42.19], [4.5, 7.41, 42.19], [5.62, 8.06, 39.95], [3.32, 6.68, 39.95], [1.09, 5.35, 39.96], [2.19, 6.02, 37.68], [4.46, 4.66, 37.69], [4.51, 7.41, 37.71], [5.59, 8.08, 35.46], [3.41, 6.66, 35.58], [1.02, 5.33, 35.41], [4.5, 1.92, 46.56], [2.21, 0.53, 46.64], [2.24, 3.32, 46.64], [3.35, 3.97, 44.4], [1.07, 2.6, 44.43], [3.38, 1.25, 44.44], [4.5, 1.92, 42.19], [2.21, 0.54, 42.19], [2.23, 3.31, 42.19], [3.36, 3.98, 39.94], [1.08, 2.61, 39.98], [3.39, 1.27, 39.98], [4.52, 1.95, 37.74], [2.21, 0.55, 37.77], [2.25, 3.32, 37.68], [3.32, 4.07, 35.39], [0.97, 2.81, 35.53], [3.51, 1.07, 35.69]], "relaxed_positions_A": [[0.6, 2.81, 7.12], [2.88, 2.78, 7.61], [3.91, 4.8, 7.94], [1.71, 4.82, 8.68], [3.79, 1.0, 8.81], [1.63, 2.63, 9.48], [3.88, 3.54, 9.96], [5.03, 5.76, 10.22], [2.76, 5.31, 10.72], [0.54, 1.34, 11.08], [2.85, 2.23, 11.56], [5.06, 3.81, 12.03], [2.71, 0.07, 12.31], [0.49, 0.28, 13.12], [1.7, 2.21, 13.5], [2.57, 4.41, 13.55], [3.98, 2.45, 14.22], [4.86, 4.66, 14.27], [2.66, 0.44, 14.66], [0.44, 0.64, 15.47], [1.51, 3.07, 15.74], [3.73, 4.64, 16.25], [1.46, 5.51, 16.7], [3.78, 1.52, 17.07], [1.5, 1.13, 17.5], [2.66, 3.28, 17.87], [4.96, 4.16, 18.32], [2.62, 5.73, 18.83], [4.84, 2.01, 19.1], [2.62, 2.21, 19.92], [3.83, 4.14, 20.3], [1.3, 0.19, 20.35], [1.55, 4.38, 21.02], [3.58, 0.44, 21.07], [4.79, 2.37, 21.45], [2.57, 2.57, 22.26], [3.64, 5.0, 22.53], [2.45, 0.42, 23.05], [4.74, 1.29, 23.5], [1.35, 3.45, 23.86], [3.63, 3.06, 24.3], [4.79, 5.21, 24.67], [2.53, 6.09, 25.12], [1.34, 1.51, 25.63], [2.41, 3.94, 25.9], [4.75, 4.14, 26.71], [1.4, 6.07, 27.09], [3.42, 2.12, 27.15], [0.28, 0.16, 27.82], [1.15, 2.37, 27.87], [2.36, 4.3, 28.25], [4.71, 4.53, 29.09], [2.36, 0.79, 29.31], [4.51, 2.37, 29.77], [2.34, 3.26, 30.29], [3.48, 5.38, 30.7], [1.21, 4.99, 31.2], [3.53, 1.01, 31.42], [1.17, 1.89, 31.73], [3.74, 3.59, 32.56], [4.53, 5.87, 32.84], [2.24, 6.06, 33.52], [4.57, 1.75, 33.77], [2.28, 1.77, 33.83], [4.0, 8.96, 7.12], [1.72, 8.93, 7.61], [2.75, 10.94, 7.94], [5.11, 10.97, 8.68], [2.64, 7.15, 8.81], [5.03, 8.78, 9.48], [2.73, 9.69, 9.96], [3.88, 11.91, 10.22], [6.16, 11.46, 10.72], [3.94, 7.49, 11.08], [1.7, 8.38, 11.56], [3.9, 9.96, 12.03], [1.55, 6.22, 12.31], [3.89, 6.43, 13.12], [5.1, 8.36, 13.5], [5.97, 10.56, 13.55], [2.83, 8.6, 14.22], [3.7, 10.81, 14.27], [1.51, 6.59, 14.66], [3.84, 6.79, 15.47], [4.91, 9.22, 15.74], [2.57, 10.79, 16.25], [4.86, 11.66, 16.7], [2.62, 7.67, 17.07], [4.9, 7.28, 17.5], [6.06, 9.43, 17.87], [3.8, 10.31, 18.32], [6.02, 11.88, 18.83], [3.68, 8.16, 19.1], [6.02, 8.36, 19.92], [2.67, 10.29, 20.3], [4.7, 6.34, 20.35], [4.95, 10.53, 21.02], [2.42, 6.59, 21.07], [3.63, 8.52, 21.45], [5.97, 8.72, 22.26], [2.48, 11.15, 22.53], [1.3, 6.57, 23.05], [3.59, 7.44, 23.5], [4.75, 9.6, 23.86], [2.47, 9.21, 24.3], [3.63, 11.36, 24.67], [5.93, 12.24, 25.12], [4.74, 7.66, 25.63], [5.81, 10.09, 25.9], [3.59, 10.29, 26.71], [4.8, 12.22, 27.09], [2.27, 8.27, 27.15], [3.68, 6.31, 27.82], [4.55, 8.52, 27.87], [5.76, 10.45, 28.25], [3.54, 10.63, 29.06], [5.77, 6.91, 29.35], [3.43, 8.48, 29.86], [5.71, 9.35, 30.29], [2.35, 11.51, 30.67], [4.63, 11.17, 31.03], [2.38, 7.14, 31.49], [4.64, 7.96, 31.94], [2.2, 9.53, 32.49], [3.47, 12.06, 32.64], [5.94, 11.99, 33.44], [3.39, 8.02, 33.88], [4.42, 10.09, 33.6], [4.49, 10.1, 46.62], [2.19, 8.7, 46.7], [2.22, 11.49, 46.7], [3.34, 12.14, 44.46], [5.6, 10.77, 44.5], [3.36, 9.42, 44.5], [4.48, 10.1, 42.25], [2.19, 8.71, 42.25], [2.22, 11.48, 42.25], [3.34, 12.15, 40.01], [5.6, 10.76, 40.04], [3.36, 9.41, 40.03], [4.48, 10.07, 37.79], [2.18, 8.68, 37.77], [2.24, 11.45, 37.82], [3.4, 12.08, 35.57], [5.67, 10.73, 35.68], [3.23, 9.46, 35.62], [2.22, 6.0, 46.62], [4.48, 4.6, 46.7], [4.51, 7.39, 46.7], [5.63, 8.04, 44.46], [3.34, 6.67, 44.5], [1.09, 5.32, 44.5], [2.21, 6.0, 42.25], [4.48, 4.61, 42.25], [4.5, 7.38, 42.25], [5.62, 8.04, 40.01], [3.33, 6.66, 40.0], [1.09, 5.33, 40.01], [2.2, 6.0, 37.74], [4.47, 4.63, 37.75], [4.51, 7.38, 37.75], [5.61, 8.05, 35.5], [3.44, 6.6, 35.6], [1.03, 5.31, 35.43], [4.51, 1.9, 46.62], [2.21, 0.5, 46.7], [2.24, 3.29, 46.7], [3.36, 3.94, 44.46], [1.07, 2.57, 44.5], [3.38, 1.22, 44.5], [4.5, 1.9, 42.25], [2.22, 0.51, 42.25], [2.24, 3.28, 42.25], [3.36, 3.95, 39.99], [1.08, 2.58, 40.03], [3.38, 1.23, 40.03], [4.52, 1.91, 37.78], [2.21, 0.53, 37.8], [2.25, 3.29, 37.73], [3.33, 4.02, 35.48], [0.97, 2.8, 35.55], [3.51, 1.04, 35.72]], "largest_force_eV_per_A": 0.022}, "notes_on_the_results": {"warnings": ["Alone, the slab of Fe₃Al₂Si₃ has states deep in its gap, as a face that isn't fully reconstructed does. Its bare levels, the dipole and the work may therefore be far from a real surface's, and so may the line-up where the crystals hardly bond.", "The joined cell has rearranged, moving an atom of Al in Fe₃Al₂Si₃ by 2.5 Å, and another search could end elsewhere."]}, "run_times": ["structure search with the learned potential PET-MAD and D3 (182 atoms): 458 s on 16 vCPUs (AMD EPYC).", "r²SCAN+rVV10 potentials and edges of a bulk crystal in our DFT code (16 atoms): 7 s on 16 vCPUs (AMD EPYC).", "HSE06 band edges of a bulk crystal in our DFT code (16 atoms): 9 s on 16 vCPUs (AMD EPYC).", "r²SCAN+rVV10 relaxation of a slab in our DFT code, 3 runs (54 to 182 atoms): 100 to 584 s each on 16 vCPUs (AMD EPYC, Intel Xeon).", "r²SCAN+rVV10 single point of a slab in our DFT code (182 atoms): 352 s on 60 vCPUs (Intel Xeon).", "r²SCAN+rVV10 single point of a slab in our DFT code, 2 runs (54 to 128 atoms): 38 to 172 s each on 16 vCPUs (AMD EPYC)."]}